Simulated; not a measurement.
{"material": "Fm-3m Pd(111) on R32 Ga₇Te₁₀(01-12)", "family": "metals on semiconductors and insulators", "design": {"substrate": "Ga7Te10", "film": "Pd", "fit": 1}, "method": "One abrupt interface between two stoichiometric slabs in vacuum, at 0 K, with the film strained to the substrate. Indices are on the axes of each space group's standard setting. Each crystal was relaxed beforehand in r²SCAN+rVV10 in VASP. The learned potential PET-MAD ranked its faces and endings, and with D3 chose the arrangement, and but for magnetic metals and some other magnets set the film's thinning and inner displacements and each slab's far face, which DFT holds as they are. r²SCAN+rVV10 in our DFT code (PAW, 480 eV, dipole correction) relaxed up to 6 Å on each side of the interface, and the same atoms of each slab alone, for up to three pairs of endings. The values are those of the pair with the highest work of separation less the cost of its two cuts, which is the potential's less what the bare slabs gain in DFT. Band edges are those of the unstrained bulk crystals in HSE06, plus any spin–orbit shift from r²SCAN in VASP, lined up by the atoms' potentials in each slab's middle, and followed to the interface along any field there.", "check_against_measurements": {"summary": "The barriers were compared with published measurements on 249 pairs, whatever face was measured and with a pair's two barriers related by its measured gap, and were 0.45 eV off for electrons and 0.53 for holes (root mean square), with the largest misses on wide gaps. Their differences between two substrates under one metal beat predicting none, though for electrons only narrowly without the gaps of over 5 eV, but those between two metals on one substrate didn't: they were 0.44 eV off against 0.38, though 70% of those measured at 0.2 eV or more had the right sign. The works were compared with those of 62 pairs, mostly from liquid drops on ceramics or glass and then raised by 28% (the median by which the solid metals' calculated surface energies exceed their liquids' measured surface tensions), and were 0.76 J/m² too high on average, most of all on nitrides, SiC and diamond, and their differences were worse than predicting none (1.04 against 0.54 J/m²). The dipole is unchecked. Where two metals' barriers were calculated to differ by 0.65 eV or more, the measured difference was typically a third of that, so a ranking of metals is the calculation's, and may not hold in real contacts. The 25 electron barriers that were calculated at 0.6 eV or less, with 1.5 eV or more for holes, were 0.5 eV too low on average. About a fifth of the library was added after this comparison: most of its magnets, ordered alloys and semimetals, every crystal of over 24 atoms, and those with Pr, Nd or a noble gas. Eleven electron barriers with those metals, seven of them Cr's, were then 0.77 eV off, or 0.43 without Cr on BN, which was 2.2 eV too low. Three more were stopped unfinished.", "properties": {"electron barrier": {"bar": "missed, with an error in a change of substrate of 0.63 eV, against a bar of 0.40 and 1.31 for predicting no change", "least_change_taken_as_resolved": "0.65 eV"}, "hole barrier": {"bar": "missed, with an error in a change of substrate of 0.80 eV, against a bar of 0.40 and 1.71 for predicting no change", "least_change_taken_as_resolved": "0.8 eV"}}, "failed": {"a barrier's change between two metals on one substrate": "an error of 0.44 eV, against a bar of 0.40 and 0.38 for predicting no change", "work of separation": "an error in a change of 1.04 J/m², against a bar of 0.45 and 0.54 for predicting no change"}}, "known_limit": "Against measurements of liquid metals on crystals with a gap, this method's works of separation did worse than predicting no change. They are those of ideal, clean faces, and can be many times the measured ones, above all on diamond, SiC and nitrides.", "warnings": ["Only those faces of Ga₇Te₁₀ that have small cells were tried, so it may have one of lower energy.", "Nothing tests how far the two crystals would react in time, or whether this interface could be grown. Other faces, endings or oxygen contents can give very different values."], "caution": "Some of these results are doubtful; see the notes after them.", "substrate": {"formula": "Ga7Te10", "space_group": "R32", "lattice_lengths_A": [14.383, 14.383, 17.891], "face": "(01-12)", "cells_in_the_ending": 1, "outer_planes_before_relaxing": "Te, Ga₂Te at 0.7 Å, GaTe at 1.1 Å, Te₂ at 1.6 Å (the cut goes through a plane of Te₂, and leaves it partly filled, with Te)", "on_the_relaxed_bare_face": "each element's outermost atom lies at a depth of 0.0 Å for Te and 1.3 Å for Ga", "hse06_gap_eV": 1.49, "r2scan_rvv10_gap_without_spin_orbit_coupling_eV": 1.15, "spin_orbit_coupling_included": true, "bare_ionisation_energy_eV": 5.57, "bare_electron_affinity_eV": 4.08}, "film": {"formula": "Pd", "space_group": "Fm-3m", "lattice_lengths_A": [3.897, 3.897, 3.897], "face": "(111)", "cells_in_the_ending": 1, "outer_planes_before_relaxing": "Pd, Pd at 2.3 Å", "note": "The lattice lengths are the unstrained crystal's, and the bare levels the strained film's.", "bare_work_function_eV": 5.29}, "fit": "22 cells of Pd(111) on 1 of Ga₇Te₁₀(01-12), with [3-41] along [01-1-1], in 147.0 Å² and 268 atoms; the film is strained by +4.3% and −2.5% in the plane and −0.5% along its normal", "values": {"electron_barrier_eV": 0.89, "hole_barrier_eV": 0.59, "work_of_separation_J_per_m2": 2.13, "shortest_distance_across_A": 2.34, "interface_dipole_eV": 0.31}, "standard_errors": {"electron_barrier_eV": 0.05, "hole_barrier_eV": 0.05, "interface_dipole_eV": 0.05}, "definitions": {"electron_barrier_eV": "The substrate's conduction edge less the Fermi level.", "hole_barrier_eV": "The Fermi level less the substrate's valence edge.", "work_of_separation_J_per_m2": "The energy to part the interface into two relaxed slabs, with the film still strained.", "shortest_distance_across_A": "The shortest distance between an atom of the substrate and one of the film.", "interface_dipole_eV": "How far joining raises the film's levels against the substrate's, from where a common vacuum level puts them.", "standard_errors": "Rough allowances for tied endings, a field in a slab, charge in r²SCAN's bands or a semimetal's gap on the k-mesh. They aren't statistical, and leave out the method's own error."}, "search": ["the learned potential PET-MAD, with D3's dispersion, relaxed 32 placings, and has a work of separation of 2.04 J/m² for this one", "Ga₇Te₁₀ ends, before relaxing and in one cell of its face, in Te, Ga₂Te at 0.7 Å, GaTe at 1.1 Å, Te₂ at 1.6 Å (the cut goes through a plane of Te₂, and leaves it partly filled, with Te)"], "other_endings": [], "bonding": "shortest distance across 2.34 Å (Pd–Ga, the film's atom first); contacts within 1.17 times their covalent radii and 0.7 Å of both atoms' shortest: Pd–Ga 8.8 per nm² at 2.34–3.03 Å, Pd–Te 10.9 per nm² at 2.49–2.71 Å", "structure": {"cell_A": [[10.224, 0.0, 0.0], [0.0, 14.383, 0.0], [0.0, 0.0, 56.0]], "symbols": "Te Ga Ga Te Ga Te Te Te Te Ga Te Te Te Ga Te Ga Ga Ga Ga Te Ga Te Te Te Ga Te Te Te Te Ga Te Ga Ga Te Te Ga Ga Te Ga Te Te Te Te Ga Te Te Te Ga Te Ga Ga Ga Ga Te Ga Te Te Te Ga Te Te Te Te Ga Te Ga Ga Te Te Ga Ga Te Ga Te Te Te Te Ga Te Te Te Ga Te Ga Ga Ga Ga Te Ga Te Te Te Ga Te Te Te Te Ga Te Ga Ga Te Te Ga Ga Te Ga Te Te Te Te Ga Te Te Te Ga Te Ga Ga Ga Ga Te Ga Te Te Te Ga Te Te Te Te Ga Te Ga Ga Te Pd Pd Pd Pd Pd Pd Pd Pd Pd Pd Pd Pd Pd Pd Pd Pd Pd Pd Pd Pd Pd Pd Pd Pd Pd Pd Pd Pd Pd Pd Pd Pd Pd Pd Pd Pd Pd Pd Pd Pd Pd Pd Pd Pd Pd Pd Pd Pd Pd Pd Pd Pd Pd Pd Pd Pd Pd Pd Pd Pd Pd Pd Pd Pd Pd Pd Pd Pd Pd Pd Pd Pd Pd Pd Pd Pd Pd Pd Pd Pd Pd Pd Pd Pd Pd Pd Pd Pd Pd Pd Pd Pd Pd Pd Pd Pd Pd Pd Pd Pd Pd Pd Pd Pd Pd Pd Pd Pd Pd Pd Pd Pd Pd Pd Pd Pd Pd Pd Pd Pd Pd Pd Pd Pd Pd Pd Pd Pd Pd Pd Pd Pd", "substrate_atoms": 136, "positions_from_the_learned_potential_A": [[0.3, 5.99, 7.52], [9.06, 10.29, 8.63], [4.65, 3.67, 8.41], [7.86, 12.61, 8.35], [9.47, 0.11, 9.2], [7.32, 8.45, 8.74], [8.71, 2.45, 8.76], [4.73, 0.68, 9.12], [1.29, 10.12, 9.02], [1.19, 7.51, 9.27], [3.77, 7.21, 9.86], [2.02, 3.57, 9.99], [4.52, 11.44, 10.49], [6.68, 1.88, 10.34], [1.13, 13.74, 10.8], [6.94, 12.2, 10.89], [2.99, 1.35, 10.98], [8.12, 8.37, 11.2], [3.73, 4.99, 11.33], [10.02, 6.6, 11.46], [4.26, 9.13, 11.62], [6.25, 4.32, 11.16], [8.83, 10.8, 12.14], [7.22, 0.08, 12.27], [9.83, 0.29, 12.81], [9.84, 2.92, 12.86], [6.19, 7.91, 12.98], [2.18, 9.57, 13.25], [3.7, 1.23, 13.48], [1.04, 7.19, 13.72], [3.05, 5.44, 13.88], [7.16, 10.14, 14.1], [1.98, 3.02, 14.11], [0.32, 13.11, 14.72], [5.43, 11.93, 14.72], [8.88, 3.02, 15.34], [3.7, 10.14, 15.35], [7.81, 5.44, 15.57], [9.82, 7.19, 15.73], [7.16, 1.23, 15.97], [8.68, 9.57, 16.2], [4.67, 7.91, 16.47], [1.01, 2.89, 16.59], [1.06, 0.24, 16.68], [3.67, 0.0, 17.17], [2.02, 10.77, 17.32], [4.48, 4.23, 17.71], [6.59, 9.16, 17.81], [0.92, 6.57, 17.97], [6.93, 4.98, 18.05], [2.8, 8.41, 18.31], [7.96, 1.22, 18.4], [3.83, 12.18, 18.66], [9.83, 13.76, 18.75], [4.17, 1.97, 18.91], [6.27, 11.42, 19.0], [8.73, 3.58, 19.39], [7.08, 7.19, 19.54], [9.69, 7.43, 20.04], [9.75, 10.08, 20.12], [6.09, 0.72, 20.24], [2.08, 2.37, 20.52], [3.6, 8.42, 20.75], [0.93, 0.0, 20.99], [2.95, 12.63, 21.14], [7.05, 2.95, 21.37], [1.88, 10.21, 21.38], [0.21, 5.92, 21.99], [5.32, 4.74, 21.99], [8.77, 10.21, 22.6], [3.6, 2.95, 22.61], [7.7, 12.63, 22.84], [9.72, 0.0, 22.99], [7.05, 8.42, 23.23], [8.57, 2.37, 23.46], [4.56, 0.72, 23.74], [0.9, 10.08, 23.86], [0.96, 7.43, 23.94], [3.57, 7.19, 24.44], [1.92, 3.58, 24.59], [4.37, 11.42, 24.98], [6.48, 1.97, 25.07], [0.82, 13.76, 25.24], [6.82, 12.18, 25.32], [2.69, 1.22, 25.58], [7.85, 8.41, 25.67], [3.72, 4.98, 25.93], [9.72, 6.57, 26.01], [4.06, 9.16, 26.17], [6.17, 4.23, 26.27], [8.62, 10.77, 26.66], [6.98, 0.0, 26.81], [9.59, 0.24, 27.3], [9.64, 2.89, 27.39], [5.98, 7.91, 27.51], [1.97, 9.57, 27.78], [3.49, 1.23, 28.02], [0.83, 7.19, 28.25], [2.84, 5.44, 28.41], [6.94, 10.14, 28.63], [1.77, 3.02, 28.64], [0.11, 13.11, 29.26], [5.22, 11.93, 29.26], [8.66, 3.02, 29.87], [3.49, 10.14, 29.88], [7.59, 5.44, 30.1], [9.61, 7.19, 30.26], [6.95, 1.23, 30.5], [8.47, 9.57, 30.73], [4.29, 7.95, 31.23], [0.79, 2.93, 31.14], [0.84, 0.29, 31.18], [3.47, 0.13, 31.66], [1.75, 10.88, 31.8], [4.41, 4.2, 32.27], [6.39, 9.11, 32.29], [0.67, 6.54, 32.54], [6.86, 5.06, 32.57], [2.29, 8.56, 33.03], [7.68, 1.17, 32.94], [3.65, 12.25, 33.03], [9.64, 13.83, 33.28], [4.02, 1.95, 33.58], [6.15, 11.51, 33.32], [8.5, 3.51, 33.95], [7.22, 7.29, 34.02], [9.92, 6.53, 35.34], [9.19, 10.66, 35.38], [5.87, 0.4, 34.78], [2.01, 2.82, 35.19], [4.88, 9.48, 35.55], [0.02, 0.71, 35.54], [2.51, 12.94, 35.4], [6.5, 3.06, 35.67], [1.85, 8.68, 35.47], [4.97, 5.52, 35.47], [0.72, 3.51, 48.48], [1.94, 2.52, 46.25], [3.17, 1.52, 44.05], [0.71, 3.79, 41.85], [1.93, 2.78, 39.59], [0.33, 2.44, 37.33], [2.58, 5.47, 48.48], [3.8, 4.48, 46.25], [5.03, 3.49, 44.05], [2.53, 5.76, 41.85], [3.75, 4.74, 39.66], [2.18, 4.42, 37.28], [5.37, 4.82, 48.48], [6.59, 3.83, 46.25], [7.81, 2.83, 44.05], [5.33, 5.1, 41.86], [6.54, 4.09, 39.64], [4.89, 3.74, 37.38], [8.16, 4.17, 48.48], [9.38, 3.18, 46.25], [0.38, 2.18, 44.05], [8.12, 4.45, 41.83], [9.42, 3.46, 39.66], [7.92, 3.08, 37.55], [1.65, 8.09, 48.48], [2.87, 7.1, 46.25], [4.1, 6.1, 44.05], [1.57, 8.38, 41.86], [2.79, 7.41, 39.67], [1.28, 7.0, 37.19], [4.44, 7.44, 48.48], [5.66, 6.45, 46.25], [6.88, 5.45, 44.05], [4.4, 7.71, 41.85], [5.65, 6.69, 39.65], [3.95, 6.43, 37.53], [7.23, 6.78, 48.48], [8.45, 5.79, 46.25], [9.67, 4.79, 44.05], [7.21, 7.05, 41.83], [8.42, 6.03, 39.54], [6.88, 5.62, 37.28], [10.02, 6.13, 48.48], [1.01, 5.14, 46.25], [2.24, 4.14, 44.05], [9.98, 6.39, 41.81], [1.01, 5.42, 39.54], [9.65, 5.03, 37.26], [0.72, 10.7, 48.48], [1.94, 9.71, 46.25], [3.17, 8.72, 44.05], [0.67, 11.0, 41.85], [1.87, 9.99, 39.63], [0.34, 9.58, 37.25], [3.51, 10.05, 48.48], [4.73, 9.06, 46.25], [5.96, 8.06, 44.05], [3.46, 10.33, 41.85], [4.73, 9.32, 39.67], [3.17, 8.98, 37.45], [6.3, 9.4, 48.48], [7.52, 8.41, 46.25], [8.74, 7.41, 44.05], [6.28, 9.67, 41.85], [7.52, 8.65, 39.61], [5.99, 8.2, 37.42], [9.09, 8.74, 48.48], [0.08, 7.75, 46.25], [1.31, 6.75, 44.05], [9.06, 9.02, 41.83], [0.04, 8.0, 39.55], [8.69, 7.64, 37.22], [2.58, 12.67, 48.48], [3.8, 11.68, 46.25], [5.03, 10.68, 44.05], [2.53, 12.95, 41.86], [3.75, 11.95, 39.67], [2.19, 11.5, 37.44], [5.37, 12.01, 48.48], [6.59, 11.02, 46.25], [7.81, 10.02, 44.05], [5.33, 12.29, 41.84], [6.58, 11.29, 39.64], [5.0, 11.06, 37.48], [8.16, 11.36, 48.48], [9.38, 10.37, 46.25], [0.38, 9.37, 44.05], [8.12, 11.64, 41.84], [9.35, 10.62, 39.59], [7.68, 10.26, 37.37], [1.65, 0.9, 48.48], [2.87, 14.29, 46.25], [4.1, 13.29, 44.05], [1.61, 1.17, 41.83], [2.85, 0.17, 39.61], [1.28, 14.18, 37.39], [4.44, 0.24, 48.48], [5.66, 13.64, 46.25], [6.88, 12.64, 44.05], [4.41, 0.51, 41.82], [5.62, 13.88, 39.55], [4.13, 13.58, 37.3], [7.23, 13.97, 48.48], [8.45, 12.98, 46.25], [9.67, 11.98, 44.05], [7.18, 14.25, 41.83], [8.42, 13.24, 39.59], [6.88, 12.9, 37.28], [10.02, 13.32, 48.48], [1.01, 12.33, 46.25], [2.24, 11.33, 44.05], [9.96, 13.61, 41.84], [0.96, 12.6, 39.64], [9.62, 12.27, 37.32], [3.51, 2.86, 48.48], [4.73, 1.87, 46.25], [5.96, 0.87, 44.05], [3.48, 3.12, 41.83], [4.71, 2.1, 39.57], [3.14, 1.74, 37.3], [6.3, 2.21, 48.48], [7.52, 1.22, 46.25], [8.74, 0.22, 44.05], [6.25, 2.48, 41.85], [7.48, 1.46, 39.65], [5.98, 1.15, 37.27], [9.09, 1.55, 48.48], [0.08, 0.56, 46.25], [1.31, 13.95, 44.05], [9.05, 1.84, 41.85], [0.05, 0.83, 39.61], [8.67, 0.46, 37.35]], "relaxed_positions_A": [[0.3, 5.99, 7.52], [9.06, 10.29, 8.63], [4.65, 3.67, 8.41], [7.86, 12.61, 8.35], [9.47, 0.11, 9.2], [7.32, 8.45, 8.74], [8.71, 2.45, 8.76], [4.73, 0.68, 9.12], [1.29, 10.12, 9.02], [1.19, 7.51, 9.27], [3.77, 7.21, 9.86], [2.02, 3.57, 9.99], [4.52, 11.44, 10.49], [6.68, 1.88, 10.34], [1.13, 13.74, 10.8], [6.94, 12.2, 10.89], [2.99, 1.35, 10.98], [8.12, 8.37, 11.2], [3.73, 4.99, 11.33], [10.02, 6.6, 11.46], [4.26, 9.13, 11.62], [6.25, 4.32, 11.16], [8.83, 10.8, 12.14], [7.22, 0.08, 12.27], [9.83, 0.29, 12.81], [9.84, 2.92, 12.86], [6.19, 7.91, 12.98], [2.18, 9.57, 13.25], [3.7, 1.23, 13.48], [1.04, 7.19, 13.72], [3.05, 5.44, 13.88], [7.16, 10.14, 14.1], [1.98, 3.02, 14.11], [0.32, 13.11, 14.72], [5.43, 11.93, 14.72], [8.88, 3.02, 15.34], [3.7, 10.14, 15.35], [7.81, 5.44, 15.57], [9.82, 7.19, 15.73], [7.16, 1.23, 15.97], [8.68, 9.57, 16.2], [4.67, 7.91, 16.47], [1.01, 2.89, 16.59], [1.06, 0.24, 16.68], [3.67, 0.0, 17.17], [2.02, 10.77, 17.32], [4.48, 4.23, 17.71], [6.59, 9.16, 17.81], [0.92, 6.57, 17.97], [6.93, 4.98, 18.05], [2.8, 8.41, 18.31], [7.96, 1.22, 18.4], [3.83, 12.18, 18.66], [9.83, 13.76, 18.75], [4.17, 1.97, 18.91], [6.27, 11.42, 19.0], [8.73, 3.58, 19.39], [7.08, 7.19, 19.54], [9.69, 7.43, 20.04], [9.75, 10.08, 20.12], [6.09, 0.72, 20.24], [2.08, 2.37, 20.52], [3.6, 8.42, 20.75], [0.93, 0.0, 20.99], [2.95, 12.63, 21.14], [7.05, 2.95, 21.37], [1.88, 10.21, 21.38], [0.21, 5.92, 21.99], [5.32, 4.74, 21.99], [8.77, 10.21, 22.6], [3.6, 2.95, 22.61], [7.7, 12.63, 22.84], [9.72, 0.0, 22.99], [7.05, 8.42, 23.23], [8.57, 2.37, 23.46], [4.56, 0.72, 23.74], [0.9, 10.08, 23.86], [0.96, 7.43, 23.94], [3.57, 7.19, 24.44], [1.92, 3.58, 24.59], [4.37, 11.42, 24.98], [6.48, 1.97, 25.07], [0.82, 13.76, 25.24], [6.82, 12.18, 25.32], [2.69, 1.22, 25.58], [7.85, 8.41, 25.67], [3.72, 4.98, 25.93], [9.72, 6.57, 26.01], [4.06, 9.16, 26.17], [6.17, 4.23, 26.27], [8.62, 10.77, 26.66], [6.98, 0.0, 26.81], [9.59, 0.24, 27.3], [9.64, 2.89, 27.39], [5.98, 7.91, 27.51], [1.97, 9.57, 27.78], [3.49, 1.23, 28.02], [0.83, 7.19, 28.25], [2.84, 5.44, 28.41], [6.94, 10.14, 28.63], [1.77, 3.02, 28.64], [0.11, 13.11, 29.26], [5.22, 11.93, 29.26], [8.66, 3.02, 29.87], [3.49, 10.14, 29.88], [7.59, 5.44, 30.1], [9.61, 7.19, 30.26], [6.95, 1.23, 30.5], [8.47, 9.57, 30.73], [4.28, 7.94, 31.22], [0.8, 2.93, 31.13], [0.85, 0.29, 31.17], [3.47, 0.09, 31.68], [1.76, 10.87, 31.81], [4.4, 4.13, 32.24], [6.4, 9.07, 32.27], [0.64, 6.53, 32.57], [6.81, 5.05, 32.56], [2.28, 8.54, 33.04], [7.69, 1.18, 32.94], [3.67, 12.21, 33.06], [9.66, 13.84, 33.28], [3.96, 1.91, 33.61], [6.17, 11.49, 33.24], [8.5, 3.53, 33.91], [7.16, 7.24, 34.03], [9.9, 6.56, 35.33], [9.18, 10.65, 35.39], [5.87, 0.41, 34.79], [1.93, 2.84, 35.17], [4.86, 9.52, 35.54], [-0.02, 0.68, 35.56], [2.52, 12.96, 35.39], [6.56, 3.1, 35.68], [1.84, 8.67, 35.48], [4.88, 5.43, 35.47], [0.73, 3.49, 48.5], [1.95, 2.5, 46.27], [3.18, 1.5, 44.07], [0.73, 3.79, 41.86], [1.94, 2.8, 39.59], [0.33, 2.47, 37.32], [2.59, 5.45, 48.5], [3.81, 4.46, 46.27], [5.03, 3.46, 44.07], [2.54, 5.76, 41.86], [3.75, 4.77, 39.66], [2.2, 4.44, 37.27], [5.38, 4.8, 48.5], [6.6, 3.81, 46.27], [7.82, 2.81, 44.07], [5.33, 5.09, 41.87], [6.54, 4.11, 39.67], [4.91, 3.73, 37.41], [8.17, 4.14, 48.5], [9.39, 3.15, 46.27], [0.39, 2.15, 44.07], [8.13, 4.44, 41.85], [9.43, 3.47, 39.68], [7.91, 3.1, 37.59], [1.66, 8.07, 48.5], [2.88, 7.08, 46.27], [4.1, 6.08, 44.07], [1.59, 8.38, 41.87], [2.79, 7.42, 39.68], [1.27, 7.02, 37.22], [4.45, 7.41, 48.5], [5.67, 6.42, 46.27], [6.89, 5.42, 44.07], [4.4, 7.7, 41.87], [5.64, 6.71, 39.66], [3.97, 6.48, 37.53], [7.24, 6.76, 48.5], [8.46, 5.77, 46.27], [9.68, 4.77, 44.07], [7.22, 7.04, 41.84], [8.41, 6.05, 39.53], [6.84, 5.66, 37.27], [10.03, 6.1, 48.5], [1.02, 5.11, 46.27], [2.25, 4.12, 44.07], [9.99, 6.39, 41.81], [1.01, 5.43, 39.55], [9.64, 5.06, 37.25], [0.73, 10.68, 48.5], [1.95, 9.69, 46.27], [3.18, 8.69, 44.07], [0.68, 11.0, 41.86], [1.88, 10.01, 39.64], [0.37, 9.63, 37.26], [3.52, 10.03, 48.5], [4.74, 9.04, 46.27], [5.96, 8.04, 44.07], [3.47, 10.33, 41.87], [4.72, 9.34, 39.7], [3.17, 9.02, 37.46], [6.31, 9.37, 48.5], [7.53, 8.38, 46.27], [8.75, 7.38, 44.07], [6.29, 9.66, 41.87], [7.52, 8.66, 39.62], [5.99, 8.26, 37.43], [9.1, 8.72, 48.5], [0.09, 7.73, 46.27], [1.32, 6.73, 44.07], [9.07, 9.01, 41.85], [0.04, 8.02, 39.56], [8.69, 7.67, 37.21], [2.59, 12.64, 48.5], [3.81, 11.65, 46.27], [5.03, 10.65, 44.07], [2.54, 12.95, 41.88], [3.76, 11.97, 39.68], [2.21, 11.54, 37.46], [5.38, 11.99, 48.5], [6.6, 11.0, 46.27], [7.82, 10.0, 44.07], [5.34, 12.28, 41.86], [6.58, 11.31, 39.65], [5.0, 11.05, 37.49], [8.17, 11.33, 48.5], [9.39, 10.34, 46.27], [0.39, 9.35, 44.07], [8.13, 11.62, 41.86], [9.36, 10.64, 39.61], [7.69, 10.3, 37.39], [1.66, 0.87, 48.5], [2.88, 14.27, 46.27], [4.1, 13.27, 44.07], [1.62, 1.18, 41.84], [2.86, 0.19, 39.63], [1.29, 14.21, 37.42], [4.45, 0.22, 48.5], [5.67, 13.61, 46.27], [6.89, 12.61, 44.07], [4.42, 0.51, 41.84], [5.63, 13.9, 39.56], [4.13, 13.59, 37.32], [7.24, 13.95, 48.5], [8.46, 12.96, 46.27], [9.68, 11.96, 44.07], [7.19, 14.23, 41.85], [8.42, 13.25, 39.61], [6.88, 12.93, 37.28], [10.03, 13.3, 48.5], [1.02, 12.31, 46.27], [2.25, 11.31, 44.07], [9.96, 13.61, 41.86], [0.96, 12.63, 39.66], [9.62, 12.28, 37.34], [3.52, 2.84, 48.5], [4.74, 1.85, 46.27], [5.96, 0.85, 44.07], [3.49, 3.12, 41.84], [4.73, 2.12, 39.58], [3.13, 1.77, 37.28], [6.31, 2.18, 48.5], [7.53, 1.19, 46.27], [8.75, 0.19, 44.07], [6.26, 2.48, 41.87], [7.48, 1.48, 39.68], [6.0, 1.16, 37.28], [9.1, 1.53, 48.5], [0.09, 0.54, 46.27], [1.32, 13.92, 44.07], [9.06, 1.83, 41.87], [0.05, 0.85, 39.64], [8.67, 0.48, 37.39]], "largest_force_eV_per_A": 0.019}, "notes_on_the_results": {"warnings": ["The slab of Ga₇Te₁₀ carries a field, by which its levels are put 0.34 eV lower at the interface than in its middle. The values are less sure for that.", "Alone, the slab of Ga₇Te₁₀ has states deep in its gap, as a face that isn't fully reconstructed does. Its bare levels, the dipole and the work may therefore be far from a real surface's, and so may the line-up where the crystals hardly bond.", "The joined cell has rearranged, moving an atom of Te in Ga₇Te₁₀ by 1.9 Å, and another search could end elsewhere.", "The crystals have begun to react or mix, and the values include that. These atoms have lost at least half of their shortest bonds to their own crystal, and are bonded to the other: 2 Te of Ga₇Te₁₀ (from Ga to Pd) and 1 Ga of Ga₇Te₁₀ (from Te to Pd)."]}, "run_times": ["structure search with the learned potential PET-MAD and D3 (268 atoms): 829 s on 16 vCPUs (AMD EPYC).", "r²SCAN+rVV10 potentials and edges of a bulk crystal in our DFT code (34 atoms): 32 s on 16 vCPUs (Intel Xeon).", "HSE06 band edges of a bulk crystal in our DFT code (34 atoms): 57 s on 60 vCPUs (AMD EPYC).", "r²SCAN+rVV10 relaxation of a slab in our DFT code (268 atoms): 1,311 s on 60 vCPUs (AMD EPYC).", "r²SCAN+rVV10 single point of a slab in our DFT code (268 atoms): 504 s on 60 vCPUs (AMD EPYC).", "r²SCAN+rVV10 relaxation of a slab in our DFT code, 2 runs (132 to 136 atoms): 120 to 791 s each on 16 vCPUs (AMD EPYC).", "r²SCAN+rVV10 single point of a slab in our DFT code, 2 runs (132 to 136 atoms): 261 to 275 s each on 16 vCPUs (AMD EPYC).", "r²SCAN+rVV10 relaxation of a slab in our DFT code, with no result as it stopped with an error, 2 runs: 663 to 975 s each on 16 vCPUs (AMD EPYC)."]}